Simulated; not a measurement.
{"material": "Fm-3m NbN(100) on Cc Ga₂S₃(010)", "family": "metals on semiconductors and insulators", "design": {"substrate": "Ga2S3", "film": "NbN", "fit": 1}, "method": "One abrupt interface between two stoichiometric slabs in vacuum, at 0 K, with the film strained to the substrate. Indices are on the axes of each space group's standard setting. Each crystal was relaxed beforehand in r²SCAN+rVV10 in VASP. The learned potential PET-MAD ranked its faces and endings, and with D3 chose the arrangement, and but for magnetic metals and some other magnets set the film's thinning and inner displacements and each slab's far face, which DFT holds as they are. r²SCAN+rVV10 in our DFT code (PAW, 480 eV, dipole correction) relaxed up to 6 Å on each side of the interface, and the same atoms of each slab alone, for up to three pairs of endings. The values are those of the pair with the highest work of separation less the cost of its two cuts, which is the potential's less what the bare slabs gain in DFT. That pair's bare substrate is then looked up in a table, made once beforehand, of the slabs that this library's calculations relaxed for the same cut of that face. The lowest in the same cell and on the same k-mesh is taken, unless one on another mesh, or in a smaller cell that tiles this one, is clearly lower. Any with more paired anions is passed over. The table's slab is run as it stands, in this cell and on this k-mesh, and here it's 0.26 J/m² lower than the search's own. So the work of separation, the substrate's bare levels and the dipole are that slab's. The bare film is the search's own, and may not be its lowest. The field that carries the joined cell's band edges to the interface is still fitted with the search's own slab. Band edges are those of the unstrained bulk crystals in HSE06, plus any spin–orbit shift, lined up by the atoms' potentials in each slab's middle, and followed to the interface along any field there. The spin–orbit shifts of Ga₂S₃ are from r²SCAN in VASP.", "check_against_measurements": {"summary": "The barriers were compared with published measurements on 249 pairs, whatever face was measured and with a pair's two barriers related by its measured gap, and were 0.45 eV off for electrons and 0.53 for holes (root mean square), with the largest misses on wide gaps. Their differences between two substrates under one metal beat predicting none, though for electrons only narrowly without the gaps of over 5 eV, but those between two metals on one substrate didn't: they were 0.44 eV off against 0.38, though 70% of those measured at 0.2 eV or more had the right sign. The works were compared with those of 62 pairs, mostly from liquid drops on ceramics or glass and then raised by 28% (the median by which the solid metals' calculated surface energies exceed their liquids' measured surface tensions), and were 0.76 J/m² too high on average, most of all on nitrides, SiC and diamond, and their differences were worse than predicting none (1.04 against 0.54 J/m²). The dipole is unchecked. Where two metals' barriers were calculated to differ by 0.65 eV or more, the measured difference was typically a third of that, so a ranking of metals is the calculation's, and may not hold in real contacts. The 25 electron barriers that were calculated at 0.6 eV or less, with 1.5 eV or more for holes, were 0.5 eV too low on average. About a fifth of the library was added after this comparison: most of its magnets, ordered alloys and semimetals, every crystal of over 24 atoms, and those with Pr, Nd or a noble gas. Eleven electron barriers with those metals, seven of them Cr's, were then 0.77 eV off, or 0.43 without Cr on BN, which was 2.2 eV too low. Three more were stopped unfinished.", "properties": {"electron barrier": {"bar": "missed, with an error in a change of substrate of 0.63 eV, against a bar of 0.40 and 1.31 for predicting no change", "least_change_taken_as_resolved": "0.65 eV"}, "hole barrier": {"bar": "missed, with an error in a change of substrate of 0.80 eV, against a bar of 0.40 and 1.71 for predicting no change", "least_change_taken_as_resolved": "0.8 eV"}}, "failed": {"a barrier's change between two metals on one substrate": "an error of 0.44 eV, against a bar of 0.40 and 0.38 for predicting no change", "work of separation": "an error in a change of 1.04 J/m², against a bar of 0.45 and 0.54 for predicting no change"}}, "known_limit": "Against measurements of liquid metals on crystals with a gap, this method's works of separation did worse than predicting no change. They are those of ideal, clean faces, and can be many times the measured ones, above all on diamond, SiC and nitrides. Our DFT code often warns that a k-mesh, which is shifted off Γ, lacks the crystal's symmetry. For 107 bulk crystals with that warning, the HSE06 gaps were within 0.1 eV of VASP's. Its effect on the slabs is untested.", "warnings": ["Nothing tests how far the two crystals would react in time, or whether this interface could be grown. Other faces, endings or oxygen contents can give very different values."], "caution": "Some of these results are doubtful; see the notes after them.", "substrate": {"formula": "Ga2S3", "space_group": "Cc", "lattice_lengths_A": [11.11, 6.403, 7.027], "face": "(010)", "cells_in_the_ending": 1, "outer_planes_before_relaxing": "GaS, GaS₂ at 2.1 Å (the cut goes through a plane of Ga₂S₃, and leaves it partly filled, with GaS)", "on_the_relaxed_bare_face": "each element's outermost atom lies at a depth of 0.0 Å for S and 0.9 Å for Ga", "hse06_gap_eV": 2.98, "r2scan_rvv10_gap_without_spin_orbit_coupling_eV": 2.33, "spin_orbit_coupling_included": true, "bare_ionisation_energy_eV": 7.06, "bare_electron_affinity_eV": 4.08}, "film": {"formula": "NbN", "space_group": "Fm-3m", "lattice_lengths_A": [4.404, 4.404, 4.404], "face": "(100)", "cells_in_the_ending": 1, "outer_planes_before_relaxing": "NbN, NbN at 2.2 Å", "on_the_relaxed_bare_face": "each element's outermost atom lies at a depth of 0.0 Å for N and 0.4 Å for Nb", "note": "The lattice lengths are the unstrained crystal's, and the bare levels the strained film's.", "bare_work_function_eV": 3.17}, "fit": "7 cells of NbN(100) on 1 of Ga₂S₃(010), with [01-3] along [001], in 66.9 Å² and 144 atoms; the film is strained by +1.0% and −2.5% in the plane and +0.5% along its normal", "values": {"electron_barrier_eV": 0.99, "hole_barrier_eV": 1.99, "work_of_separation_J_per_m2": 0.77, "shortest_distance_across_A": 2.51, "interface_dipole_eV": -1.9}, "standard_errors": {}, "definitions": {"electron_barrier_eV": "The substrate's conduction edge less the Fermi level.", "hole_barrier_eV": "The Fermi level less the substrate's valence edge.", "work_of_separation_J_per_m2": "The energy to part the interface into two relaxed slabs, with the film still strained.", "shortest_distance_across_A": "The shortest distance between an atom of the substrate and one of the film.", "interface_dipole_eV": "How far joining raises the film's levels against the substrate's, from where a common vacuum level puts them."}, "search": ["the learned potential PET-MAD, with D3's dispersion, relaxed 32 placings, and has a work of separation of 1.00 J/m² for this one, against its own bare slabs", "Ga₂S₃ ends, before relaxing and in one cell of its face, in GaS, GaS₂ at 2.1 Å (the cut goes through a plane of Ga₂S₃, and leaves it partly filled, with GaS)", "NbN ends, before relaxing and in one cell of its face, in NbN, NbN at 2.2 Å"], "other_endings": [], "bonding": "shortest distance across 2.51 Å (Nb–S, the film's atom first); contacts within 1.17 times their covalent radii and 0.7 Å of both atoms' shortest: Nb–S 6.0 per nm² at 2.51–2.82 Å, Nb–Ga 1.5 per nm² at 2.82 Å", "structure": {"cell_A": [[7.027, 0.0, 0.0], [1.291, 9.514, 0.0], [0.0, 0.0, 48.0]], "symbols": "S Ga S S Ga Ga S S S Ga Ga S S S Ga Ga S S S Ga Ga S S S Ga Ga S S S Ga Ga S S S Ga Ga S S S Ga Ga S S S Ga Ga S S S Ga Ga S S S Ga Ga S S Ga S Nb N Nb N Nb N Nb N Nb N Nb N Nb N Nb N Nb N Nb N Nb N Nb N Nb N Nb N Nb N Nb N Nb N Nb N Nb N Nb N Nb N Nb N Nb N Nb N Nb N Nb N Nb N Nb N Nb N Nb N Nb N Nb N Nb N Nb N Nb N Nb N Nb N Nb N Nb N Nb N Nb N Nb N", "substrate_atoms": 60, "positions_from_the_learned_potential_A": [[0.89, 5.44, 7.32], [1.94, 6.64, 8.78], [5.5, 3.37, 9.27], [4.03, 6.88, 9.25], [7.47, 4.49, 9.35], [3.94, 4.86, 10.26], [3.99, 0.27, 10.41], [7.16, 6.65, 10.29], [2.15, 3.52, 10.41], [5.48, 1.75, 10.88], [6.75, 6.31, 12.5], [2.8, 8.15, 12.48], [7.0, 1.92, 12.4], [4.79, 5.05, 12.46], [4.73, 9.46, 12.55], [8.27, 9.51, 13.52], [1.26, 4.98, 13.59], [3.24, 1.9, 13.6], [6.37, 8.22, 13.7], [3.21, 6.23, 13.69], [2.54, 1.51, 15.64], [5.76, 3.45, 15.67], [3.91, 6.71, 15.71], [0.6, 0.25, 15.73], [0.65, 4.76, 15.83], [4.16, 4.76, 16.7], [4.12, 0.25, 16.8], [7.42, 6.71, 16.81], [2.25, 3.45, 16.86], [6.05, 1.51, 16.89], [6.7, 6.26, 18.84], [2.89, 8.21, 18.87], [6.78, 1.95, 18.92], [4.76, 5.01, 18.93], [3.51, 0.0, 19.03], [0.0, 0.0, 19.9], [1.25, 5.01, 20.0], [3.26, 1.95, 20.01], [6.41, 8.21, 20.06], [3.19, 6.26, 20.09], [2.5, 1.58, 22.06], [5.75, 3.51, 22.05], [3.88, 6.74, 22.14], [0.57, 0.24, 22.09], [7.65, 4.86, 22.19], [4.17, 4.81, 23.18], [3.96, 0.59, 23.69], [7.4, 6.82, 23.22], [2.2, 3.56, 23.24], [6.02, 1.56, 23.2], [6.58, 6.07, 25.09], [3.44, 8.77, 26.91], [0.46, 1.42, 24.92], [4.81, 4.85, 25.37], [3.31, 0.99, 25.96], [1.31, 8.98, 26.23], [2.63, 2.88, 26.93], [7.87, 6.74, 26.75], [7.17, 2.93, 26.81], [5.34, 0.74, 27.06], [5.85, 5.8, 40.4], [3.75, 5.12, 40.68], [3.75, 5.12, 38.48], [5.85, 5.8, 38.28], [5.84, 5.79, 36.11], [3.74, 5.11, 36.11], [4.03, 5.13, 34.0], [6.14, 5.71, 33.81], [6.12, 5.76, 31.51], [3.96, 5.08, 31.72], [4.02, 5.07, 29.59], [6.04, 5.71, 29.3], [7.22, 8.52, 40.4], [5.12, 7.83, 40.68], [5.12, 7.84, 38.48], [7.22, 8.52, 38.28], [7.22, 8.51, 36.11], [5.12, 7.83, 36.11], [5.36, 7.7, 34.01], [7.5, 8.44, 33.87], [7.4, 8.4, 31.57], [5.34, 7.76, 31.78], [5.38, 7.76, 29.62], [7.51, 8.47, 29.43], [3.02, 7.16, 40.4], [0.92, 6.48, 40.68], [0.92, 6.48, 38.48], [3.02, 7.16, 38.28], [3.02, 7.15, 36.11], [0.92, 6.47, 36.11], [1.2, 6.36, 34.01], [3.23, 7.14, 33.83], [3.27, 7.18, 31.55], [1.22, 6.38, 31.71], [1.02, 6.44, 29.48], [3.25, 7.05, 29.41], [0.27, 1.72, 40.4], [5.2, 1.04, 40.68], [5.2, 1.04, 38.48], [0.28, 1.72, 38.28], [0.27, 1.72, 36.11], [5.2, 1.04, 36.11], [5.51, 1.02, 34.01], [0.55, 1.68, 33.82], [0.54, 1.72, 31.51], [5.44, 0.97, 31.79], [5.45, 0.94, 29.55], [0.57, 1.63, 29.35], [3.1, 0.36, 40.4], [2.29, 9.19, 40.68], [2.3, 9.2, 38.48], [3.11, 0.36, 38.28], [3.1, 0.36, 36.11], [2.29, 9.19, 36.11], [2.6, 9.2, 33.99], [3.45, 0.26, 33.87], [3.26, 0.26, 31.59], [2.42, 9.16, 31.75], [2.73, 9.12, 29.51], [3.41, 0.33, 29.46], [1.65, 4.44, 40.4], [6.57, 3.76, 40.68], [6.58, 3.76, 38.48], [1.65, 4.44, 38.28], [1.64, 4.43, 36.11], [6.57, 3.75, 36.11], [6.85, 3.69, 34.0], [1.95, 4.33, 33.84], [1.82, 4.3, 31.53], [6.76, 3.71, 31.74], [6.81, 3.66, 29.51], [1.87, 4.44, 29.37], [4.47, 3.08, 40.4], [2.37, 2.4, 40.68], [2.38, 2.4, 38.48], [4.48, 3.08, 38.28], [4.47, 3.08, 36.11], [2.37, 2.39, 36.11], [2.64, 2.27, 34.0], [4.72, 3.05, 33.84], [4.69, 3.01, 31.54], [2.65, 2.3, 31.77], [2.63, 2.43, 29.48], [4.74, 3.02, 29.38]], "relaxed_positions_A": [[0.89, 5.44, 7.32], [1.94, 6.64, 8.78], [5.5, 3.37, 9.27], [4.03, 6.88, 9.25], [7.47, 4.49, 9.35], [3.94, 4.86, 10.26], [3.99, 0.27, 10.41], [7.16, 6.65, 10.29], [2.15, 3.52, 10.41], [5.48, 1.75, 10.88], [6.75, 6.31, 12.5], [2.8, 8.15, 12.48], [7.0, 1.92, 12.4], [4.79, 5.05, 12.46], [4.73, 9.46, 12.55], [8.27, 9.51, 13.52], [1.26, 4.98, 13.59], [3.24, 1.9, 13.6], [6.37, 8.22, 13.7], [3.21, 6.23, 13.69], [2.54, 1.51, 15.64], [5.76, 3.45, 15.67], [3.91, 6.71, 15.71], [0.6, 0.25, 15.73], [0.65, 4.76, 15.83], [4.16, 4.76, 16.7], [4.12, 0.25, 16.8], [7.42, 6.71, 16.81], [2.25, 3.45, 16.86], [6.05, 1.51, 16.89], [6.7, 6.26, 18.84], [2.89, 8.21, 18.87], [6.78, 1.95, 18.92], [4.76, 5.01, 18.93], [3.51, 0.0, 19.03], [0.0, 0.0, 19.9], [1.25, 5.01, 20.0], [3.26, 1.95, 20.01], [6.41, 8.21, 20.06], [3.19, 6.26, 20.09], [2.52, 1.56, 22.09], [5.75, 3.5, 22.06], [3.93, 6.75, 22.11], [0.58, 0.27, 22.08], [7.64, 4.84, 22.2], [4.17, 4.81, 23.17], [3.98, 0.62, 23.74], [7.45, 6.8, 23.2], [2.21, 3.56, 23.22], [6.04, 1.57, 23.26], [6.55, 6.14, 25.07], [3.45, 8.8, 26.96], [0.51, 1.45, 24.93], [4.8, 4.9, 25.34], [3.34, 1.04, 26.07], [1.31, 9.08, 26.27], [2.64, 2.94, 26.97], [7.71, 6.92, 26.77], [7.21, 3.03, 26.87], [5.4, 0.93, 27.11], [6.01, 5.82, 40.42], [3.91, 5.14, 40.7], [3.91, 5.14, 38.49], [6.01, 5.82, 38.29], [6.0, 5.82, 36.12], [3.9, 5.14, 36.12], [3.93, 5.02, 33.91], [5.99, 5.78, 33.85], [6.12, 5.76, 31.57], [3.92, 5.22, 31.69], [3.87, 5.07, 29.63], [5.94, 5.78, 29.32], [7.38, 8.54, 40.42], [5.28, 7.86, 40.7], [5.28, 7.86, 38.49], [7.38, 8.54, 38.29], [7.38, 8.53, 36.12], [5.28, 7.85, 36.12], [5.38, 7.89, 33.98], [7.49, 8.55, 33.84], [7.32, 8.54, 31.55], [5.34, 7.78, 31.77], [5.46, 7.85, 29.64], [7.54, 8.57, 29.38], [3.18, 7.18, 40.42], [1.08, 6.5, 40.7], [1.08, 6.5, 38.49], [3.18, 7.18, 38.29], [3.18, 7.18, 36.12], [1.08, 6.49, 36.12], [1.0, 6.54, 33.99], [3.21, 7.13, 33.96], [3.24, 7.34, 31.73], [1.17, 6.52, 31.72], [0.97, 6.56, 29.55], [3.23, 7.18, 29.58], [0.43, 1.74, 40.42], [5.36, 1.06, 40.7], [5.36, 1.06, 38.49], [0.44, 1.74, 38.29], [0.43, 1.74, 36.12], [5.36, 1.06, 36.12], [5.57, 1.02, 34.0], [0.62, 1.77, 33.88], [0.39, 1.76, 31.59], [5.3, 1.05, 31.84], [5.43, 0.97, 29.62], [0.52, 1.75, 29.4], [3.26, 0.38, 40.42], [2.45, 9.22, 40.7], [2.46, 9.22, 38.49], [3.27, 0.38, 38.29], [3.26, 0.38, 36.12], [2.45, 9.21, 36.12], [2.58, 9.23, 33.93], [3.38, 0.46, 33.95], [3.16, 0.29, 31.74], [2.31, 9.27, 31.77], [2.69, 9.24, 29.6], [3.36, 0.41, 29.58], [1.81, 4.46, 40.42], [6.73, 3.78, 40.7], [6.74, 3.78, 38.49], [1.81, 4.46, 38.29], [1.8, 4.46, 36.12], [6.73, 3.78, 36.12], [6.92, 3.79, 34.03], [1.85, 4.56, 33.82], [1.78, 4.41, 31.54], [6.74, 3.74, 31.79], [6.84, 3.82, 29.55], [1.81, 4.59, 29.31], [4.63, 3.1, 40.42], [2.53, 2.42, 40.7], [2.54, 2.42, 38.49], [4.64, 3.1, 38.29], [4.63, 3.1, 36.12], [2.53, 2.42, 36.12], [2.72, 2.56, 33.94], [4.86, 3.05, 33.94], [4.63, 3.15, 31.72], [2.55, 2.38, 31.78], [2.61, 2.57, 29.56], [4.74, 3.09, 29.53]], "largest_force_eV_per_A": 0.067}, "notes_on_the_results": {"warnings": ["Ga₂S₃'s bare levels, and so the dipole, are those of its partly filled plane, and may be far from a real surface's. So may the line-up, where the crystals hardly bond.", "The joined cell has rearranged, moving an atom of Ga in Ga₂S₃ by 3.2 Å, and another search could end elsewhere.", "Alone, the slab of Ga₂S₃ has rearranged, moving an atom of S by 3.7 Å. Its bare levels are that slab's, and the work is measured against it.", "The method joins the film to the table's slab again only where under 0.5 J/m² of work is left, so this joined cell is the search's own, and may not be the lowest. A lower one would have a higher work, and could have another line-up and dipole.", "The comparison with measurements had each search's own bare slabs and joined cell, so it doesn't test a work that is found this way."]}, "run_times": ["structure search with the learned potential PET-MAD and D3 (144 atoms): 379 s on 16 vCPUs (AMD EPYC).", "r²SCAN+rVV10 potentials and edges of a bulk crystal in our DFT code (10 atoms): 16 s on 16 vCPUs (Intel Xeon).", "HSE06 band edges of a bulk crystal in our DFT code (10 atoms): 13 s on 16 vCPUs (AMD EPYC).", "r²SCAN+rVV10 relaxation of a slab in our DFT code, 4 runs (60 to 144 atoms): 42 to 835 s each on 16 vCPUs (Intel Xeon).", "r²SCAN+rVV10 single point of a slab in our DFT code (144 atoms): 256 s on 60 vCPUs (Intel Xeon).", "r²SCAN+rVV10 single point of a slab in our DFT code, 2 runs (60 to 84 atoms): 96 s each on 16 vCPUs (Intel Xeon).", "r²SCAN+rVV10 single point of the table's slab in our DFT code (60 atoms): 108 s on 16 vCPUs (Intel Xeon).", "HSE06 band edges of Ga₂S₃, at listed points and over the zone, in our DFT code (10 atoms): 22 s on 16 vCPUs (AMD EPYC)."]}